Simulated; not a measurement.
{"property": "nucleation of a metal on a surface: a small cluster, flat against heaped", "metal": "Ag", "atoms": 6, "substrate": "Si(111), with one CH₃ on each top Si atom", "series": ["Ag clusters on Si(111), with one CH₃ on each top Si atom, by the number of atoms", "Clusters of 6 atoms on Si(111), with one CH₃ on each top Si atom, by the metal", "Clusters of 6 Ag atoms, by the substrate"], "slab": "The slab was cut from the bulk crystal, with 3 bilayers and an H-capped back. The lowest bilayer and its H are held. Its cell has 99 atoms. A cluster on top may be only metastable, and bindings can't be compared between metals here.", "method": "Plane-wave PAW DFT, with a dipole correction, a 2×2 k-mesh and 0.03 eV of Gaussian smearing, from which the energies are extrapolated to none. r²SCAN+rVV10 (cutoff 510 eV) chose the structures. PBEsol (510 eV) and rev-vdW-DF2 (510 eV) relaxed those again wherever they give a value, with no wider search. All are on r²SCAN+rVV10's lattice. HSE06+D3(BJ) (510 eV) gives single points on r²SCAN+rVV10's structures. In the DFT code each final energy had a search for lower electronic states with collinear spins, which doesn't try every magnetic order. There is no spin–orbit, zero-point or thermal term, and no vibrations were calculated. The free atom is in each method's lowest state, which needn't be the real atom's.", "search": "The learned potentials PET-MAD-S v1.6.0 and PET-OMat-S v1.0.0 (with D3) and a third one relaxed 490 random, grown and altered starts, and any that split or came within 4.3 Å of its periodic image was dropped. r²SCAN+rVV10 at 450 eV on a 1×1 k-mesh shifted off Γ began to relax 20 of their low structures, and went on with 8, of which 4 had the full settings. A potential also chose some of the relaxations' steps, but every structure here ends on DFT's own forces (at most 0.06 eV/Å, or 0.08 in the other relaxed methods).", "definitions": "A cluster is heaped if an atom sits on top of others, or stands over 1.2 Å above one and clearly further from the slab, so an upright one counts. Any other is called flat, and can be tilted, puckered or even three-dimensional. Either may be a saddle. One under which a bond of the slab has parted counts apart, as reacted. Reactions, alloying and defects weren't searched for. But for their difference, the energies are of the lower of flat and heaped, and a positive binding is a gain.", "known_errors": "This method missed our own marks against measurements. In r²SCAN+rVV10, dimers' binding on metals had a median error of 47% (0.09 eV; always guessing the measured median gives 34%), too strong in 6 of 14, with the right sign in 10 of 11 changes over 0.1 eV. Lone atoms' binding, nearly all on metals, had a median error of 26% (0.53 eV; always guessing the measured median gives 15%), too strong in 21 of 26, with the right sign in 48 of 62 changes over 0.1 eV. Whether the flat cluster of six is the lower gave the observed wetting in 50 of 59 pairs, and wrongly said 'wets' in 9 and 'does not wet' in 0, while guessing that metals alone are wetted gets 50. No nitride, silica or passivated face was among these. A search of twice the effort from another seed, on 25 random pairs of this sort, ended over 0.1 eV lower for 8 of 129 structures and as much higher for 1 (by at most 1.2 eV, or 11% of that one's binding against free atoms). It found 6 forms that the first hadn't, and missed 3. With a denser mesh (and a metal one layer thicker) or a wider sheet, the binding per atom of 12 clusters of four against free atoms moved by at most 0.09 eV (2%). Heaped less flat moved by at most 0.11 eV (10% of its mean size), but for one case whose new search missed the lowest heap, by 2.0 eV.", "doubts": ["Some of these results are doubtful; see the notes after them."], "energies_eV": {"heaped less flat, for the whole cluster (positive if flat is lower)": {"r²SCAN+rVV10": 0.06, "PBEsol": 0.07, "rev-vdW-DF2": 0.16, "HSE06+D3(BJ)": 0.14}, "binding per atom, against lone adatoms": {"r²SCAN+rVV10": 1.48, "PBEsol": 1.56, "rev-vdW-DF2": 1.4, "HSE06+D3(BJ)": 1.3}, "binding of the last atom, against a lone adatom": {"r²SCAN+rVV10": 2.35, "PBEsol": 2.45, "rev-vdW-DF2": 2.25}, "energy per atom over the bulk metal": {"r²SCAN+rVV10": 1.44, "PBEsol": 1.39, "rev-vdW-DF2": 1.21}, "binding per atom, against free atoms": {"r²SCAN+rVV10": 1.73, "PBEsol": 1.7, "rev-vdW-DF2": 1.56, "HSE06+D3(BJ)": 1.55}, "binding against two clusters, of 4 and 2 atoms": {"r²SCAN+rVV10": 2.33, "PBEsol": 2.07, "rev-vdW-DF2": 2.04, "HSE06+D3(BJ)": 2.14}, "binding against two clusters, of 3 and 3 atoms": {"r²SCAN+rVV10": 3.31, "PBEsol": 3.15, "rev-vdW-DF2": 3.12}}, "agreement_on_the_sign": {"heaped less flat, for the whole cluster (positive if flat is lower)": "all 4 methods agree", "binding per atom, against lone adatoms": "all 4 methods agree"}, "structures_in_r²SCAN+rVV10": {"surface_cell_ang": [[11.53, 0.0], [-5.77, 9.99]], "flat": {"shape": "planar", "raised_atoms": 0, "distances_between_neighbours_ang": [2.65, 2.65, 2.65, 2.65, 2.65, 2.66, 2.74, 2.74, 2.74], "each_atom's_nearest_in_the_slab_ang": ["H 2.88, H 3.09, H 3.23, C 3.29", "H 2.88, H 3.10, H 3.24, C 3.29", "H 2.77, H 3.08", "H 2.88, H 3.09, H 3.24, C 3.29", "H 2.77, H 3.07", "H 2.78, H 3.08"], "heights_over_the_clean_slab's_highest_atom_but_H_ang": [3.21, 3.22, 3.03, 3.21, 3.02, 3.03], "largest_move_of_a_slab_atom_but_H_ang": 0.02, "bader_charge_e": 0.06, "atoms'_Hirshfeld_moments_muB": [0.0, 0.0, 0.0, 0.0, 0.0, 0.0], "moment_of_the_cell_muB": 0.0, "highest_filled_and_lowest_empty_level_on_the_mesh_from_the_vacuum_eV": [-4.52, -3.29], "binding_within_the_cluster_lifted_off_and_frozen_eV": 9.45, "binding_of_that_frozen_cluster_to_the_slab_eV": 0.93, "distance_to_its_periodic_image_ang": 6.2, "atoms_from_its_middle_ang": ["Ag 0.01 -1.58 0.09", "Ag -1.37 0.79 0.10", "Ag -2.64 -1.54 -0.09", "Ag 1.37 0.79 0.09", "Ag 2.65 -1.52 -0.10", "Ag -0.01 3.06 -0.09"], "nearest_slab_atoms_ang": ["H 2.82 -2.34 -2.74", "H -3.44 -1.27 -2.73", "H 0.62 3.62 -2.73", "H 0.43 -1.29 -2.74", "H -1.31 0.29 -2.74", "H 0.90 1.00 -2.74", "H 4.23 -1.28 -2.73", "H -1.01 4.29 -2.73", "H -3.23 -3.03 -2.73", "H 2.51 0.29 -2.73", "H -1.01 -2.31 -2.73", "H -1.52 2.04 -2.73", "H 0.59 -3.04 -2.73", "H 2.32 2.04 -2.73", "H -2.93 0.98 -2.73", "C 0.00 -2.22 -3.13", "C 1.92 1.11 -3.13", "C -1.92 1.11 -3.13", "C 3.84 -2.22 -3.12", "C -3.85 -2.21 -3.12", "C 0.00 4.44 -3.12"]}, "heaped": {"shape": "three-dimensional", "raised_atoms": 1, "distances_between_neighbours_ang": [2.66, 2.66, 2.66, 2.66, 2.66, 2.76, 2.77, 2.77, 2.77, 2.77], "each_atom's_nearest_in_the_slab_ang": ["H 2.52", "H 2.89, H 2.89, H 3.06, H 3.28", "H 2.84, H 2.88, H 2.98", "H 2.58", "H 2.65, H 2.76, H 2.94", "H 3.82"], "heights_over_the_clean_slab's_highest_atom_but_H_ang": [2.87, 2.93, 2.94, 2.86, 2.83, 4.13], "largest_move_of_a_slab_atom_but_H_ang": 0.04, "bader_charge_e": 0.06, "atoms'_Hirshfeld_moments_muB": [0.0, 0.0, 0.0, 0.0, 0.0, 0.0], "moment_of_the_cell_muB": 0.0, "highest_filled_and_lowest_empty_level_on_the_mesh_from_the_vacuum_eV": [-4.64, -3.41], "binding_within_the_cluster_lifted_off_and_frozen_eV": 9.3, "binding_of_that_frozen_cluster_to_the_slab_eV": 1.01, "distance_to_its_periodic_image_ang": 7.1, "atoms_from_its_middle_ang": ["Ag 1.47 -1.83 -0.23", "Ag 2.20 0.83 -0.16", "Ag -0.11 2.36 -0.15", "Ag -2.26 0.63 -0.23", "Ag -1.29 -1.96 -0.26", "Ag -0.02 -0.03 1.03"], "nearest_slab_atoms_ang": ["H 1.59 -2.09 -2.74", "H -2.74 0.17 -2.72", "H -2.26 -2.11 -2.72", "H -0.84 -3.16 -2.71", "H -0.33 1.21 -2.74", "H -0.82 3.47 -2.71", "H 1.08 0.16 -2.73", "H 3.49 1.23 -2.72", "H -0.53 -0.54 -2.72", "H 1.40 2.77 -2.69", "H 3.29 -0.52 -2.69", "C -1.85 -3.05 -3.10", "C 1.99 -3.04 -3.10", "H -4.16 1.23 -2.71", "H 1.38 -3.85 -2.69", "H 3.00 -3.15 -2.70", "C -3.76 0.28 -3.09", "H -2.44 2.78 -2.69", "H -2.46 -3.87 -2.70"]}}, "states_in_HSE06+D3(BJ)": {"flat": {"moment_of_the_cell_muB": 0.0, "highest_filled_and_lowest_empty_level_on_the_mesh_from_the_vacuum_eV": [-4.73, -3.06]}, "heaped": {"moment_of_the_cell_muB": 0.0, "highest_filled_and_lowest_empty_level_on_the_mesh_from_the_vacuum_eV": [-4.87, -3.2]}, "clean slab": {"band_edges_from_the_vacuum_on_a_3x3_mesh_through_Gamma_eV": [-4.23, -2.56]}, "D3's_part_of_heaped_less_flat_which_can_jump_with_coordination_eV": -0.08}, "lone_adatom": {"binding_against_the_free_atom_eV": {"r²SCAN+rVV10": 0.25, "PBEsol": 0.14, "rev-vdW-DF2": 0.16, "HSE06+D3(BJ)": 0.25}, "in_r²SCAN+rVV10": {"each_atom's_nearest_in_the_slab_ang": ["H 2.60, H 2.60, H 2.61"], "heights_over_the_clean_slab's_highest_atom_but_H_ang": [2.5], "largest_move_of_a_slab_atom_but_H_ang": 0.01, "bader_charge_e": 0.01, "atoms'_Hirshfeld_moments_muB": [0.8], "moment_of_the_cell_muB": 1.0, "highest_filled_and_lowest_empty_level_on_the_mesh_from_the_vacuum_eV": [-4.33, -3.39]}}, "free_atom's_unpaired_electrons": {"r²SCAN+rVV10": 1.0, "PBEsol": 1.0, "rev-vdW-DF2": 1.0, "HSE06+D3(BJ)": 1.0}, "bulk_metal_cohesive_energy_eV": {"r²SCAN+rVV10": 3.17, "PBEsol": 3.09, "rev-vdW-DF2": 2.77}, "clean_slab_in_r²SCAN+rVV10": {"band_edges_from_the_vacuum_on_a_3x3_mesh_through_Gamma_eV": [-3.96, -2.72]}, "other_runs": "Those of the lone adatom, the clean slab and the other references are in this pair's record of two atoms, and each smaller cluster's in its own.", "notes_on_the_results": {"doubts": ["The program questioned the state or energy of the flat cluster of 5 in r²SCAN+rVV10 (unconfirmed_state), the flat cluster of 5 in PBEsol (unconfirmed_state) and the heaped cluster of 5 in rev-vdW-DF2 (unconfirmed_state)."]}, "run_times": ["relaxations with a learned potential, and not DFT, 5 runs (105 atoms): 1 to 26 s each on one shared H100.", "search for a cluster's structures on the learned potential PET-MAD-S v1.6.0 (105 atoms): 644 s on 8 vCPUs (AMD EPYC).", "search for a cluster's structures on the learned potential PET-OMat-S v1.0.0 (105 atoms): 788 s on 8 vCPUs (AMD EPYC).", "r²SCAN+rVV10 points of a first look at a cluster, in the DFT code, 6 runs (105 atoms): 66 to 235 s each on 8 vCPUs (AMD EPYC, Intel Xeon).", "r²SCAN+rVV10 points of a first look at a cluster (first steps chosen on PET-OMat-S v1.0.0, corrected to them), in the DFT code, 7 runs (105 atoms): 65 to 331 s each on 8 vCPUs (AMD EPYC, Intel Xeon).", "r²SCAN+rVV10 points of a first look at a cluster (first steps chosen on PET-MAD-S v1.6.0, corrected to them), in the DFT code, 7 runs (105 atoms): 82 to 184 s each on 8 vCPUs (AMD EPYC, AMD EPYC 9755, Intel Xeon).", "r²SCAN+rVV10 points that relax a cluster, in the DFT code, 4 runs (105 atoms): 21 to 64 s each on 8 vCPUs (AMD EPYC, Intel Xeon).", "r²SCAN+rVV10 points that relax a cluster (first steps chosen on PET-OMat-S v1.0.0, corrected to them), in the DFT code, 2 runs (105 atoms): 46 to 81 s each on 8 vCPUs (AMD EPYC, Intel Xeon).", "r²SCAN+rVV10 points that relax a cluster (first steps chosen on PET-MAD-S v1.6.0, corrected to them), in the DFT code (105 atoms): 27 s on 8 vCPUs (AMD EPYC).", "r²SCAN+rVV10 points that relax a cluster, with the search for lower states (first steps chosen on PET-MAD-S v1.6.0, corrected to them), in the DFT code, 2 runs (105 atoms): 149 to 230 s each on 16 vCPUs (AMD EPYC, AMD EPYC 9755).", "r²SCAN+rVV10 points that relax a cluster, with the search for lower states, in the DFT code (105 atoms): 364 s on 16 vCPUs (AMD EPYC 9755).", "r²SCAN+rVV10 points that relax a cluster, with the search for lower states (first steps chosen on PET-OMat-S v1.0.0, corrected to them), in the DFT code (105 atoms): 251 s on 16 vCPUs (Intel Xeon).", "PBEsol points that relax a cluster, with the search for lower states, in the DFT code (105 atoms): 294 s on 16 vCPUs (AMD EPYC).", "rev-vdW-DF2 points that relax a cluster, with the search for lower states, in the DFT code (105 atoms): 189 s on 16 vCPUs (AMD EPYC).", "HSE06+D3(BJ) single point of a cluster on its slab, with the search for lower states, in the DFT code, 2 runs (105 atoms): 1,001 to 1,483 s each on 32 vCPUs (Intel Xeon).", "r²SCAN+rVV10 single points of a cluster lifted off its slab, with the search for lower states, in the DFT code, 2 runs (6 atoms): 26 to 60 s each on 8 vCPUs (AMD EPYC, AMD EPYC 9755).", "PBEsol points that relax a cluster, with the search for lower states (first steps chosen on PET-OMat-S v1.0.0, corrected to them), in the DFT code (105 atoms): 137 s on 16 vCPUs (AMD EPYC).", "rev-vdW-DF2 points that relax a cluster, with the search for lower states (first steps chosen on PET-OMat-S v1.0.0, corrected to them), in the DFT code (105 atoms): 126 s on 16 vCPUs (AMD EPYC)."]}